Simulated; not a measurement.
{"formula": "Rb2Ga2O(OH)6", "space_group": "Aea2", "property": "a calculation that gave no result", "of": {"calculation": "Bader's analysis"}, "method": {"name": "Bader's analysis, for the crystal as relaxed in r²SCAN", "program": "dft"}, "notes": ["The remaining notes are on the crystal's structure and ground state.", "The gap in r²SCAN is typically 20 to 30% too narrow, by our tests."], "structure": {"cell": {"a": 10.391, "b": 7.803, "c": 10.378}, "sites": [["Rb", "8b", 0.2012, 0.027, 0], ["Ga", "8b", 0.0031, 0.2092, 0.264], ["O", "4a", 0, 0, 0.1901], ["O", "8b", 0.0597, 0.2196, 0.4327], ["O", "8b", 0.1227, 0.3337, 0.1682], ["O", "8b", 0.1508, 0.1721, 0.7535], ["H", "8b", -0.0007, 0.1778, 0.4965], ["H", "8b", 0.1266, 0.453, 0.1976], ["H", "8b", 0.2245, 0.2402, 0.725]], "relaxed_in": "r²SCAN", "starting_structure": "a guess, made by putting other elements into another crystal's structure, and relaxing or resizing it with learned potentials"}, "ground_state": {"method": "r²SCAN", "program": "dft", "energy_above_hull_meV_per_atom": 0, "magnetic_order": "none"}, "notes_on_the_results": {"notes": ["The DFT code has no result, since this run didn't finish."]}, "run_times": {"this_calculation": ["r²SCAN single point with Bader charges, stopped by an error, 3 runs (34 atoms, 96 k-points): 71 s to 2.1 min each on 16 vCPUs, summing to 4.7 min."]}}